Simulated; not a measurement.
{"material": "P6₃/mmc InSe(0001) on P4₃2₁2 Y₂Ge₂O₇(100)", "family": "junctions of semiconductors and insulators", "design": {"substrate": "Y2Ge2O7", "film": "InSe", "fit": 1}, "method": "One abrupt interface between two stoichiometric slabs in vacuum, at 0 K, with the film strained to the substrate. Indices are on the axes of each space group's standard setting. Each crystal was relaxed beforehand in r²SCAN+rVV10 in VASP. The learned potential PET-MAD ranked its faces and endings, and with D3 chose the arrangement, and but for magnetic metals and some other magnets set the film's thinning and inner displacements and each slab's far face, which DFT holds as they are. r²SCAN+rVV10 in our DFT code (PAW, 480 eV, dipole correction) relaxed up to 6 Å on each side of the interface, and the same atoms of each slab alone, for up to three pairs of endings. The values are those of the pair with the highest work of separation less the cost of its two cuts, which is the potential's less what the bare slabs gain in DFT. Band edges are those of the unstrained bulk crystals in HSE06, plus any spin–orbit shift from r²SCAN in VASP, lined up by the atoms' potentials in each slab's middle, and followed to the interface along any field there.", "check_against_measurements": {"summary": "The valence offsets were compared with published measurements on 103 pairs, whatever face was measured, and the conduction offsets on 40, many of them derived from measured gaps. They were 0.91 and 0.93 eV off (root mean square). Half of the valence offsets were within 0.38 eV, but 19 missed by over 1 eV, and the worst by 3.9 eV. Sorted afterwards, those with a face that is said to be made neutral by a partly filled plane, or with a warning of a field, did no better than predicting no change, and those with a gap of over 6 eV were about 1.2 eV off. The work and the dipole are unchecked. About a fifth of the library was added after this comparison: most of its magnets, ordered alloys and semimetals, every crystal of over 24 atoms, and those with Pr, Nd or a noble gas.", "properties": {"valence offset": {"bar": "missed, with a mean error in a change of 0.92 eV, against a bar of 0.35 and 1.76 for predicting no change", "least_change_taken_as_resolved": "0.95 eV"}, "conduction offset": {"bar": "missed, with a mean error in a change of 0.70 eV, against a bar of 0.35 and 1.42 for predicting no change", "least_change_taken_as_resolved": "0.95 eV"}}}, "warnings": ["Only those faces of Y₂Ge₂O₇ that have small cells were tried, so it may have one of lower energy.", "Nothing tests how far the two crystals would react in time, or whether this interface could be grown. Other faces, endings or oxygen contents can give very different values."], "caution": "Some of these results are doubtful; see the notes after them.", "substrate": {"formula": "Y2Ge2O7", "space_group": "P4_32_12", "lattice_lengths_A": [6.799, 6.799, 12.379], "face": "(100)", "cells_in_the_ending": 1, "outer_planes_before_relaxing": "O₂, O at 1.0 Å, Y₂GeO at 1.3 Å, GeO₂ at 1.8 Å (the cut goes through a plane of Y₂GeO₄, and leaves it partly filled, with O₂)", "on_the_relaxed_bare_face": "each element's outermost atom lies at a depth of 0.0 Å for O, 0.8 Å for Ge and 0.9 Å for Y", "hse06_gap_eV": 5.83, "r2scan_rvv10_gap_without_spin_orbit_coupling_eV": 4.65, "spin_orbit_coupling_included": true, "bare_ionisation_energy_eV": 9.44, "bare_electron_affinity_eV": 3.61}, "film": {"formula": "InSe", "space_group": "P6_3/mmc", "lattice_lengths_A": [4.026, 4.026, 16.911], "face": "(0001)", "cells_in_the_ending": 1, "outer_planes_before_relaxing": "Se, In at 1.3 Å", "on_the_relaxed_bare_face": "each element's outermost atom lies at a depth of 0.0 Å for Se and 1.3 Å for In", "note": "The lattice lengths are the unstrained crystal's, and the bare levels the strained film's.", "hse06_gap_eV": 1.12, "r2scan_rvv10_gap_without_spin_orbit_coupling_eV": 0.81, "spin_orbit_coupling_included": true, "bare_ionisation_energy_eV": 5.69, "bare_electron_affinity_eV": 4.57}, "fit": "6 cells of InSe(0001) on 1 of Y₂Ge₂O₇(100), with [1-100] along [010], in 84.2 Å² and 204 atoms; the film is strained by +2.5% and −2.5% in the plane and +0.0% along its normal", "values": {"valence_offset_eV": 3.64, "conduction_offset_eV": -1.07, "work_of_separation_J_per_m2": 0.38, "shortest_distance_across_A": 2.2, "interface_dipole_eV": -0.1, "alignment": "straddling (type I), with the lower conduction edge in InSe and the higher valence edge in InSe"}, "standard_errors": {}, "definitions": {"valence_offset_eV": "The film's valence edge less the substrate's.", "conduction_offset_eV": "The film's conduction edge less the substrate's.", "work_of_separation_J_per_m2": "The energy to part the interface into two relaxed slabs, with the film still strained.", "shortest_distance_across_A": "The shortest distance between an atom of the substrate and one of the film.", "interface_dipole_eV": "How far joining raises the film's levels against the substrate's, from where a common vacuum level puts them."}, "search": ["the learned potential PET-MAD, with D3's dispersion, relaxed 32 placings, and has a work of separation of 0.39 J/m² for this one", "Y₂Ge₂O₇ ends, before relaxing and in one cell of its face, in O₂, O at 1.0 Å, Y₂GeO at 1.3 Å, GeO₂ at 1.8 Å (the cut goes through a plane of Y₂GeO₄, and leaves it partly filled, with O₂)", "InSe ends, before relaxing and in one cell of its face, in Se, In at 1.3 Å"], "other_endings": [], "bonding": "shortest distance across 2.20 Å (In–O, the film's atom first); contacts within 1.17 times their covalent radii and 0.7 Å of both atoms' shortest: In–O 1.2 per nm² at 2.20 Å, Se–Y 2.4 per nm² at 3.08–3.35 Å", "structure": {"cell_A": [[6.799, 0.0, 0.0], [0.0, 12.379, 0.0], [0.0, 0.0, 60.48]], "symbols": "O O O Ge Y O Y Ge O O O O O O Ge Y O Y Ge O O O O O O Ge Y O Y Ge O O O O O O Ge Y O Y Ge O O O O O O Ge Y O Y Ge O O O O O O Ge Y O Y Ge O O O O O O Ge Y O Y Ge O O O O O O Ge Y O Y Ge O O O O O O Ge Y O Y Ge O O O O O O Ge Y O Y Ge O O O O O O Ge Y O Y Ge O O O O O O Ge Y O Y Ge O O O Se In In Se Se In In Se Se In In Se Se In In Se Se In In Se Se In In Se Se In In Se Se In In Se Se In In Se Se In In Se Se In In Se Se In In Se Se In In Se Se In In Se Se In In Se Se In In Se Se In In Se Se In In Se", "substrate_atoms": 132, "positions_from_the_learned_potential_A": [[4.09, 4.24, 7.61], [2.82, 0.35, 7.8], [1.65, 2.84, 8.85], [2.63, 4.26, 8.56], [5.72, 5.0, 8.83], [1.22, 5.36, 8.3], [1.79, 6.93, 9.76], [2.46, 1.24, 9.14], [3.62, 7.75, 9.25], [6.21, 6.94, 9.69], [2.72, 10.57, 9.76], [3.44, 5.03, 10.01], [1.2, 0.71, 10.4], [3.7, 1.74, 10.35], [4.83, 7.75, 10.46], [5.86, 1.57, 10.8], [5.51, 11.83, 10.55], [0.82, 10.84, 10.81], [4.06, 10.84, 10.78], [6.21, 4.0, 10.81], [1.14, 8.63, 11.1], [5.12, 9.38, 11.08], [1.32, 6.15, 11.92], [4.41, 6.82, 11.94], [3.15, 11.5, 12.2], [0.57, 4.5, 12.14], [4.11, 4.57, 12.15], [2.06, 3.62, 12.26], [2.44, 1.35, 12.34], [1.04, 7.81, 12.61], [0.23, 1.57, 12.73], [4.52, 2.22, 12.8], [0.52, 10.81, 13.0], [6.2, 4.62, 13.38], [2.3, 8.4, 13.67], [6.59, 7.75, 13.77], [5.76, 1.62, 13.92], [4.4, 7.61, 14.09], [4.65, 9.84, 14.21], [2.55, 10.7, 14.24], [6.12, 10.76, 14.28], [3.83, 5.31, 14.34], [2.43, 0.55, 14.49], [5.46, 0.0, 14.58], [2.06, 3.09, 15.3], [5.83, 2.54, 15.39], [0.43, 10.16, 15.54], [2.72, 4.71, 15.6], [5.95, 4.77, 15.64], [1.25, 5.64, 15.67], [1.0, 7.87, 15.8], [2.36, 1.48, 15.96], [3.19, 7.72, 16.11], [5.7, 7.07, 16.21], [2.87, 10.85, 16.43], [3.93, 4.66, 16.85], [1.1, 0.88, 17.07], [3.61, 1.53, 17.17], [4.44, 7.67, 17.32], [5.8, 1.68, 17.49], [5.55, 11.83, 17.61], [0.85, 10.96, 17.64], [4.08, 10.9, 17.68], [6.37, 3.98, 17.74], [0.97, 8.73, 17.89], [4.74, 9.28, 17.98], [1.34, 6.19, 18.7], [4.37, 6.74, 18.79], [2.97, 11.5, 18.94], [0.68, 4.57, 19.0], [4.24, 4.51, 19.04], [2.15, 3.65, 19.07], [2.4, 1.42, 19.2], [1.04, 7.81, 19.36], [0.21, 1.56, 19.51], [4.5, 2.21, 19.61], [0.53, 10.82, 19.83], [6.27, 4.63, 20.25], [2.3, 8.4, 20.47], [6.59, 7.75, 20.57], [5.76, 1.62, 20.72], [4.4, 7.61, 20.89], [4.65, 9.84, 21.01], [2.55, 10.7, 21.04], [6.12, 10.76, 21.08], [3.83, 5.31, 21.14], [2.43, 0.55, 21.29], [5.46, 0.0, 21.38], [2.06, 3.09, 22.1], [5.83, 2.54, 22.19], [0.43, 10.16, 22.34], [2.72, 4.71, 22.4], [5.95, 4.77, 22.44], [1.25, 5.64, 22.47], [1.0, 7.87, 22.6], [2.36, 1.48, 22.76], [3.2, 7.72, 22.91], [5.71, 7.07, 23.05], [2.88, 10.92, 23.27], [3.91, 4.63, 23.66], [1.12, 0.92, 23.91], [3.59, 1.6, 23.97], [4.43, 7.7, 24.12], [5.8, 1.7, 24.33], [5.53, 11.86, 24.39], [0.82, 10.94, 24.42], [4.07, 10.93, 24.54], [6.36, 3.97, 24.63], [1.15, 8.72, 24.66], [4.74, 9.31, 24.81], [1.46, 6.14, 25.58], [4.34, 6.74, 25.58], [2.98, 11.57, 25.84], [0.54, 4.68, 25.99], [4.19, 4.5, 25.79], [2.02, 3.69, 26.18], [2.36, 1.49, 25.88], [1.26, 7.81, 26.16], [0.23, 1.46, 26.41], [4.47, 2.22, 26.38], [0.51, 10.74, 26.53], [5.98, 5.02, 27.04], [2.64, 8.37, 27.12], [6.74, 7.94, 27.22], [5.7, 1.58, 27.56], [4.77, 7.6, 27.58], [4.79, 9.75, 28.0], [2.53, 10.44, 27.78], [6.2, 10.81, 27.9], [5.18, 12.29, 27.89], [5.84, 2.6, 28.9], [0.74, 10.68, 29.01], [6.63, 4.63, 52.87], [5.54, 6.7, 51.6], [5.53, 6.7, 48.8], [6.62, 4.64, 47.54], [5.55, 6.7, 44.4], [6.64, 4.64, 43.14], [6.64, 4.63, 40.35], [5.55, 6.7, 39.08], [6.62, 4.63, 35.95], [5.54, 6.67, 34.77], [5.53, 6.66, 32.05], [6.71, 4.9, 30.54], [6.63, 8.76, 52.87], [5.54, 10.82, 51.6], [5.53, 10.83, 48.8], [6.62, 8.77, 47.54], [5.55, 10.82, 44.4], [6.64, 8.76, 43.14], [6.64, 8.76, 40.35], [5.55, 10.82, 39.08], [6.62, 8.76, 35.95], [5.54, 10.84, 34.76], [5.59, 10.72, 32.02], [6.59, 8.65, 30.75], [3.23, 6.7, 52.87], [2.14, 8.76, 51.6], [2.13, 8.77, 48.8], [3.22, 6.7, 47.54], [2.15, 8.76, 44.4], [3.24, 6.7, 43.14], [3.24, 6.7, 40.35], [2.15, 8.76, 39.08], [3.22, 6.69, 35.95], [2.14, 8.75, 34.71], [2.14, 8.71, 31.9], [3.32, 6.7, 30.55], [6.63, 0.51, 52.87], [5.54, 2.57, 51.6], [5.53, 2.58, 48.8], [6.62, 0.51, 47.54], [5.55, 2.57, 44.4], [6.64, 0.51, 43.14], [6.64, 0.51, 40.35], [5.55, 2.57, 39.08], [6.62, 0.51, 35.95], [5.5, 2.6, 34.32], [5.53, 2.62, 31.04], [6.71, 0.34, 30.8], [3.23, 10.82, 52.87], [2.14, 0.51, 51.6], [2.13, 0.51, 48.8], [3.22, 10.83, 47.54], [2.15, 0.51, 44.4], [3.24, 10.83, 43.14], [3.24, 10.82, 40.35], [2.15, 0.51, 39.08], [3.22, 10.82, 35.95], [2.13, 0.53, 34.76], [2.18, 0.57, 32.01], [3.27, 10.83, 30.77], [3.23, 2.57, 52.87], [2.14, 4.63, 51.6], [2.13, 4.64, 48.8], [3.22, 2.58, 47.54], [2.15, 4.64, 44.4], [3.24, 2.57, 43.14], [3.24, 2.57, 40.35], [2.15, 4.63, 39.08], [3.22, 2.57, 35.95], [2.12, 4.61, 34.72], [2.13, 4.62, 31.89], [2.97, 2.56, 30.46]], "relaxed_positions_A": [[4.09, 4.24, 7.61], [2.82, 0.35, 7.8], [1.65, 2.84, 8.85], [2.63, 4.26, 8.56], [5.72, 5.0, 8.83], [1.22, 5.36, 8.3], [1.79, 6.93, 9.76], [2.46, 1.24, 9.14], [3.62, 7.75, 9.25], [6.21, 6.94, 9.69], [2.72, 10.57, 9.76], [3.44, 5.03, 10.01], [1.2, 0.71, 10.4], [3.7, 1.74, 10.35], [4.83, 7.75, 10.46], [5.86, 1.57, 10.8], [5.51, 11.83, 10.55], [0.82, 10.84, 10.81], [4.06, 10.84, 10.78], [6.21, 4.0, 10.81], [1.14, 8.63, 11.1], [5.12, 9.38, 11.08], [1.32, 6.15, 11.92], [4.41, 6.82, 11.94], [3.15, 11.5, 12.2], [0.57, 4.5, 12.14], [4.11, 4.57, 12.15], [2.06, 3.62, 12.26], [2.44, 1.35, 12.34], [1.04, 7.81, 12.61], [0.23, 1.57, 12.73], [4.52, 2.22, 12.8], [0.52, 10.81, 13.0], [6.2, 4.62, 13.38], [2.3, 8.4, 13.67], [6.59, 7.75, 13.77], [5.76, 1.62, 13.92], [4.4, 7.61, 14.09], [4.65, 9.84, 14.21], [2.55, 10.7, 14.24], [6.12, 10.76, 14.28], [3.83, 5.31, 14.34], [2.43, 0.55, 14.49], [5.46, 0.0, 14.58], [2.06, 3.09, 15.3], [5.83, 2.54, 15.39], [0.43, 10.16, 15.54], [2.72, 4.71, 15.6], [5.95, 4.77, 15.64], [1.25, 5.64, 15.67], [1.0, 7.87, 15.8], [2.36, 1.48, 15.96], [3.19, 7.72, 16.11], [5.7, 7.07, 16.21], [2.87, 10.85, 16.43], [3.93, 4.66, 16.85], [1.1, 0.88, 17.07], [3.61, 1.53, 17.17], [4.44, 7.67, 17.32], [5.8, 1.68, 17.49], [5.55, 11.83, 17.61], [0.85, 10.96, 17.64], [4.08, 10.9, 17.68], [6.37, 3.98, 17.74], [0.97, 8.73, 17.89], [4.74, 9.28, 17.98], [1.34, 6.19, 18.7], [4.37, 6.74, 18.79], [2.97, 11.5, 18.94], [0.68, 4.57, 19.0], [4.24, 4.51, 19.04], [2.15, 3.65, 19.07], [2.4, 1.42, 19.2], [1.04, 7.81, 19.36], [0.21, 1.56, 19.51], [4.5, 2.21, 19.61], [0.53, 10.82, 19.83], [6.27, 4.63, 20.25], [2.3, 8.4, 20.47], [6.59, 7.75, 20.57], [5.76, 1.62, 20.72], [4.4, 7.61, 20.89], [4.65, 9.84, 21.01], [2.55, 10.7, 21.04], [6.12, 10.76, 21.08], [3.83, 5.31, 21.14], [2.43, 0.55, 21.29], [5.46, 0.0, 21.38], [2.06, 3.09, 22.1], [5.83, 2.54, 22.19], [0.43, 10.16, 22.34], [2.72, 4.71, 22.4], [5.95, 4.77, 22.44], [1.25, 5.64, 22.47], [1.0, 7.87, 22.6], [2.36, 1.48, 22.76], [3.2, 7.72, 22.9], [5.7, 7.07, 23.04], [2.88, 10.92, 23.25], [3.92, 4.62, 23.66], [1.11, 0.93, 23.9], [3.6, 1.6, 23.97], [4.43, 7.7, 24.13], [5.8, 1.7, 24.34], [5.53, 11.86, 24.38], [0.82, 10.94, 24.43], [4.07, 10.94, 24.52], [6.39, 3.97, 24.59], [1.14, 8.72, 24.65], [4.75, 9.31, 24.78], [1.46, 6.15, 25.55], [4.35, 6.74, 25.58], [2.96, 11.55, 25.81], [0.55, 4.67, 25.96], [4.19, 4.5, 25.8], [2.03, 3.69, 26.16], [2.36, 1.49, 25.88], [1.26, 7.81, 26.14], [0.22, 1.47, 26.39], [4.48, 2.23, 26.35], [0.49, 10.74, 26.52], [5.99, 4.97, 27.01], [2.64, 8.38, 27.09], [6.73, 7.92, 27.2], [5.7, 1.6, 27.55], [4.76, 7.63, 27.61], [4.77, 9.76, 27.98], [2.52, 10.45, 27.78], [6.19, 10.83, 27.89], [5.16, 12.31, 27.85], [5.82, 2.6, 28.9], [0.73, 10.72, 29.0], [6.63, 4.64, 52.84], [5.54, 6.7, 51.57], [5.54, 6.71, 48.78], [6.63, 4.65, 47.51], [5.55, 6.71, 44.38], [6.64, 4.64, 43.11], [6.65, 4.64, 40.32], [5.56, 6.7, 39.06], [6.63, 4.64, 35.92], [5.54, 6.68, 34.75], [5.52, 6.67, 32.02], [6.71, 4.92, 30.51], [6.63, 8.77, 52.84], [5.54, 10.83, 51.57], [5.54, 10.84, 48.78], [6.63, 8.77, 47.51], [5.55, 10.83, 44.38], [6.64, 8.77, 43.11], [6.65, 8.77, 40.32], [5.56, 10.83, 39.06], [6.63, 8.76, 35.92], [5.55, 10.84, 34.74], [5.59, 10.73, 32.0], [6.59, 8.66, 30.72], [3.23, 6.7, 52.84], [2.14, 8.77, 51.57], [2.14, 8.77, 48.78], [3.23, 6.71, 47.51], [2.15, 8.77, 44.38], [3.24, 6.71, 43.11], [3.25, 6.7, 40.32], [2.16, 8.77, 39.06], [3.23, 6.7, 35.92], [2.15, 8.76, 34.68], [2.14, 8.72, 31.88], [3.32, 6.72, 30.5], [6.63, 0.51, 52.84], [5.54, 2.58, 51.57], [5.54, 2.58, 48.78], [6.63, 0.52, 47.51], [5.55, 2.58, 44.38], [6.64, 0.52, 43.11], [6.65, 0.51, 40.32], [5.56, 2.58, 39.06], [6.63, 0.51, 35.92], [5.5, 2.61, 34.31], [5.53, 2.64, 31.09], [6.7, 0.36, 30.78], [3.23, 10.83, 52.84], [2.14, 0.51, 51.57], [2.14, 0.52, 48.78], [3.23, 10.84, 47.51], [2.15, 0.52, 44.38], [3.24, 10.83, 43.11], [3.25, 10.83, 40.32], [2.16, 0.52, 39.06], [3.23, 10.83, 35.92], [2.13, 0.53, 34.75], [2.17, 0.58, 32.0], [3.26, 10.85, 30.74], [3.23, 2.58, 52.84], [2.14, 4.64, 51.57], [2.14, 4.65, 48.78], [3.23, 2.58, 47.51], [2.15, 4.64, 44.38], [3.24, 2.58, 43.11], [3.25, 2.58, 40.32], [2.16, 4.64, 39.06], [3.23, 2.58, 35.92], [2.13, 4.62, 34.7], [2.12, 4.66, 31.88], [2.97, 2.58, 30.47]], "largest_force_eV_per_A": 0.05}, "notes_on_the_results": {"warnings": ["Alone, the slab of Y₂Ge₂O₇ has states deep in its gap, as a face that isn't fully reconstructed does. Its bare levels, the dipole and the work may therefore be far from a real surface's, and so may the line-up where the crystals hardly bond.", "Alone, the slab of Y₂Ge₂O₇ has rearranged, moving an atom of Y by 1.5 Å. Its bare levels are that slab's, and the work is measured against it."]}, "run_times": ["structure search with the learned potential PET-MAD and D3 (204 atoms): 594 s on 16 vCPUs (AMD EPYC).", "r²SCAN+rVV10 potentials and edges of a bulk crystal in our DFT code, 2 runs (8 to 44 atoms): 8 to 14 s each on 16 vCPUs (AMD EPYC, Intel Xeon).", "HSE06 band edges of a bulk crystal in our DFT code (44 atoms): 17 s on 60 vCPUs (AMD EPYC).", "HSE06 band edges of a bulk crystal in our DFT code (8 atoms): 14 s on 16 vCPUs (Intel Xeon).", "r²SCAN+rVV10 relaxation of a slab in our DFT code, 3 runs (72 to 204 atoms): 105 to 2,540 s each on 16 vCPUs (Intel Xeon).", "r²SCAN+rVV10 single point of a slab in our DFT code, 3 runs (72 to 204 atoms): 121 to 707 s each on 16 vCPUs (Intel Xeon)."]}